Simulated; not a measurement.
{"material": "Pbcn ZnTa₂O₆(010) on R-3m B₆O(10-11)", "family": "junctions of semiconductors and insulators", "design": {"substrate": "B6O", "film": "ZnTa2O6", "fit": 1}, "method": "Our DFT code. r²SCAN+rVV10 with PAW at 480 eV and a dipole correction, on two stoichiometric slabs that meet at one interface, in vacuum. A metal's slab is about 12 Å thick, and another's about 18 to 22 Å, or less in the densest crystals. The learned potential PET-MAD, with D3, thins the strained film, relaxes each slab's far face, and searches the placings of a few stored endings. It moves a magnetic metal, and some other magnets, only as a whole, and those thin as a usual metal does. For up to three pairs of endings, DFT then relaxes up to 6 Å on each side of the interface, with the rest of the film rigid, and the same atoms of each slab alone. The values are those of the pair with the highest work of separation less the cost of its two cuts, which is the potential's less what the bare slabs gain in DFT. Band edges are the unstrained bulk crystals' in HSE06, plus spin–orbit shifts from r²SCAN in VASP where an element is as heavy as Cu (in a magnet, only with Se, Br, Te or I). They are lined up by the atoms' potentials in each slab's middle, and followed to the interface along any field there. Where a metal's carriers enter r²SCAN's own bands, they are read just behind the relaxed atoms. The crystals were relaxed once beforehand in VASP's r²SCAN+rVV10, and PET-MAD ranked their faces.", "check_against_measurements": {"summary": "The valence offsets were compared with published measurements on 103 pairs, whatever face was measured, and the conduction offsets on 40, many of them derived from measured gaps. They were 0.91 and 0.93 eV off (root mean square). Half of the valence offsets were within 0.38 eV, but 19 missed by over 1 eV, and the worst by 3.9 eV. Sorted afterwards, those with a face that is said to be made neutral by a partly filled plane, or with a warning of a field, did no better than predicting no change, and those with a gap of over 6 eV were about 1.2 eV off. The work and the dipole are unchecked. About a fifth of the library was added after this comparison: most of its magnets, ordered alloys and semimetals, every crystal of over 24 atoms, and those with Pr, Nd or a noble gas.", "properties": {"valence offset": {"bar": "missed, with a mean error in a change of 0.92 eV, against a bar of 0.35 and 1.76 for predicting no change", "least_change_taken_as_resolved": "0.95 eV"}, "conduction offset": {"bar": "missed, with a mean error in a change of 0.70 eV, against a bar of 0.35 and 1.42 for predicting no change", "least_change_taken_as_resolved": "0.95 eV"}}}, "no_result": "The band edges of bulk ZnTa₂O₆ couldn't be calculated, so no DFT was run on the interface. The electrons did not reach self-consistency.", "run_times": ["r²SCAN+rVV10 potentials and edges of a bulk crystal in our DFT code, 2 runs (14 to 36 atoms): 4 to 16 s each on 16 vCPUs (AMD EPYC, Intel Xeon).", "HSE06 band edges of a bulk crystal in our DFT code (14 atoms): 8 s on 16 vCPUs (Intel Xeon).", "HSE06 band edges of a bulk crystal in our DFT code (36 atoms): 21 s on 60 vCPUs (AMD EPYC).", "a step, with no result: 999 s on 16 vCPUs (AMD EPYC).", "structure search with the learned potential PET-MAD and D3 (220 atoms): 995 s on 16 vCPUs (AMD EPYC)."]}